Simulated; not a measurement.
{"material": "P6₃/mmc GaS(0001) on R-3m RbTbS₂(0001)", "family": "junctions of semiconductors and insulators", "design": {"substrate": "RbTbS2", "film": "GaS", "fit": 1}, "method": "One abrupt interface between two stoichiometric slabs in vacuum, at 0 K, with the film strained to the substrate. Indices are on the axes of each space group's standard setting. Each crystal was relaxed beforehand in r²SCAN+rVV10 in VASP. The learned potential PET-MAD ranked its faces and endings, and with D3 chose the arrangement, and but for magnetic metals and some other magnets set the film's thinning and inner displacements and each slab's far face, which DFT holds as they are. r²SCAN+rVV10 in our DFT code (PAW, 480 eV, dipole correction) relaxed up to 6 Å on each side of the interface, and the same atoms of each slab alone, for up to three pairs of endings. The values are those of the pair with the highest work of separation less the cost of its two cuts, which is the potential's less what the bare slabs gain in DFT. Band edges are those of the unstrained bulk crystals in HSE06, plus any spin–orbit shift from r²SCAN in VASP, lined up by the atoms' potentials in each slab's middle, and followed to the interface along any field there.", "check_against_measurements": {"summary": "The valence offsets were compared with published measurements on 103 pairs, whatever face was measured, and the conduction offsets on 40, many of them derived from measured gaps. They were 0.91 and 0.93 eV off (root mean square). Half of the valence offsets were within 0.38 eV, but 19 missed by over 1 eV, and the worst by 3.9 eV. Sorted afterwards, those with a face that is said to be made neutral by a partly filled plane, or with a warning of a field, did no better than predicting no change, and those with a gap of over 6 eV were about 1.2 eV off. The work and the dipole are unchecked. About a fifth of the library was added after this comparison: most of its magnets, ordered alloys and semimetals, every crystal of over 24 atoms, and those with Pr, Nd or a noble gas.", "properties": {"valence offset": {"bar": "missed, with a mean error in a change of 0.92 eV, against a bar of 0.35 and 1.76 for predicting no change", "least_change_taken_as_resolved": "0.95 eV"}, "conduction offset": {"bar": "missed, with a mean error in a change of 0.70 eV, against a bar of 0.35 and 1.42 for predicting no change", "least_change_taken_as_resolved": "0.95 eV"}}}, "known_limit": "Where our DFT code holds a lanthanide's 4f shell in the core, it uses pslibrary's PAW files with an added f projector. That projector was set by agreement with VASP, so a repeat in VASP isn't wholly independent.", "warnings": ["The 4f electrons of Tb are held in the core, as for a trivalent atom, by pslibrary's PAW files with an added f projector that was set by agreement with VASP.", "Nothing tests how far the two crystals would react in time, or whether this interface could be grown. Other faces, endings or oxygen contents can give very different values."], "caution": "Some of these results are doubtful; see the notes after them.", "substrate": {"formula": "RbTbS2", "space_group": "R-3m", "lattice_lengths_A": [4.062, 4.062, 22.829], "face": "(0001)", "cells_in_the_ending": 2, "outer_planes_before_relaxing": "Rb, S₂ at 2.3 Å", "on_the_relaxed_bare_face": "each element's outermost atom lies at a depth of 0.0 Å for Rb, 2.0 Å for S and 3.5 Å for Tb", "hse06_gap_eV": 3.13, "r2scan_rvv10_gap_without_spin_orbit_coupling_eV": 2.59, "spin_orbit_coupling_included": true, "bare_ionisation_energy_eV": 2.17, "bare_electron_affinity_eV": -0.96}, "film": {"formula": "GaS", "space_group": "P6_3/mmc", "lattice_lengths_A": [3.578, 3.578, 15.471], "face": "(0001)", "cells_in_the_ending": 1, "outer_planes_before_relaxing": "S, Ga at 1.1 Å", "on_the_relaxed_bare_face": "each element's outermost atom lies at a depth of 0.0 Å for S and 1.1 Å for Ga", "note": "The lattice lengths are the unstrained crystal's, and the bare levels the strained film's.", "hse06_gap_eV": 2.28, "r2scan_rvv10_gap_without_spin_orbit_coupling_eV": 1.82, "spin_orbit_coupling_included": true, "bare_ionisation_energy_eV": 6.03, "bare_electron_affinity_eV": 3.76}, "fit": "8 cells of GaS(0001) on 6 of RbTbS₂(0001), with [11-20] along [1-100], in 85.7 Å² and 168 atoms; the film is strained by −1.7% and −1.7% in the plane and +1.2% along its normal", "values": {"valence_offset_eV": -1.83, "conduction_offset_eV": -2.68, "work_of_separation_J_per_m2": 0.19, "shortest_distance_across_A": 3.38, "interface_dipole_eV": 2.03, "alignment": "staggered (type II), with the lower conduction edge in GaS and the higher valence edge in RbTbS₂"}, "standard_errors": {"valence_offset_eV": 0.2, "conduction_offset_eV": 0.2, "interface_dipole_eV": 0.2}, "definitions": {"valence_offset_eV": "The film's valence edge less the substrate's.", "conduction_offset_eV": "The film's conduction edge less the substrate's.", "work_of_separation_J_per_m2": "The energy to part the interface into two relaxed slabs, with the film still strained.", "shortest_distance_across_A": "The shortest distance between an atom of the substrate and one of the film.", "interface_dipole_eV": "How far joining raises the film's levels against the substrate's, from where a common vacuum level puts them.", "standard_errors": "Rough allowances for tied endings, a field in a slab, charge in r²SCAN's bands or a semimetal's gap on the k-mesh. They aren't statistical, and leave out the method's own error."}, "search": ["the learned potential PET-MAD, with D3's dispersion, relaxed 32 placings, and has a work of separation of 0.41 J/m² for this one", "RbTbS₂(0001) is made neutral by a partly filled outer plane, and ends, before relaxing and in 2 cells of its face, in Rb, S₂ at 2.3 Å", "GaS ends, before relaxing and in one cell of its face, in S, Ga at 1.1 Å", "the potential has no spin, and was given Y in place of Tb"], "other_endings": [], "bonding": "shortest distance across 3.38 Å (S–Rb, the film's atom first); contacts within 1.17 times their covalent radii and 0.7 Å of both atoms' shortest: S–Rb 4.7 per nm² at 3.38–3.80 Å", "structure": {"cell_A": [[-6.093, -3.518, 0.0], [6.093, -10.553, 0.0], [0.0, 0.0, 60.48]], "symbols": "Rb S S Tb Tb S S Rb Rb S S Tb Tb S S Rb Rb S S Tb Tb S S Rb Rb S S Tb Tb S S Rb Rb S S Tb Tb S S Rb Rb S S Tb Tb S S Rb Rb S S Tb Tb S S Rb Rb S S Tb Tb S S Rb Rb S S Tb Tb S S Rb S Ga Ga S S Ga Ga S S Ga Ga S S Ga Ga S S Ga Ga S S Ga Ga S S Ga Ga S S Ga Ga S S Ga Ga S S Ga Ga S S Ga Ga S S Ga Ga S S Ga Ga S S Ga Ga S S Ga Ga S S Ga Ga S S Ga Ga S S Ga Ga S S Ga Ga S S Ga Ga S S Ga Ga S S Ga Ga S S Ga Ga S S Ga Ga S", "substrate_atoms": 72, "positions_from_the_learned_potential_A": [[-0.03, -7.05, 7.41], [-2.03, -8.2, 9.48], [2.02, -8.21, 9.45], [2.04, -5.86, 10.9], [-0.02, -9.39, 10.95], [0.01, -7.03, 12.4], [4.04, -7.04, 12.4], [0.0, -4.69, 14.71], [-2.03, -8.21, 14.71], [-0.0, -9.38, 17.04], [2.03, -5.86, 17.04], [-2.03, -10.55, 18.51], [0.0, -7.04, 18.51], [2.03, -8.21, 19.99], [-2.03, -8.21, 19.99], [2.03, -5.86, 22.32], [-2.03, -5.86, 22.32], [-0.02, -7.04, 24.55], [-2.02, -10.54, 24.56], [-2.04, -8.22, 26.11], [2.04, -8.2, 26.05], [2.03, -5.86, 27.48], [0.01, -9.36, 27.52], [0.09, -6.98, 29.66], [-2.06, -3.53, 7.41], [-4.06, -4.69, 9.48], [-0.01, -4.7, 9.45], [0.01, -2.34, 10.9], [-2.05, -5.87, 10.95], [-2.02, -3.51, 12.4], [2.01, -3.52, 12.4], [4.06, -11.73, 14.71], [-4.06, -4.69, 14.71], [-2.03, -5.86, 17.04], [-0.0, -2.35, 17.04], [-4.06, -7.04, 18.51], [-2.03, -3.52, 18.51], [0.0, -4.69, 19.99], [-4.06, -4.69, 19.99], [0.0, -2.35, 22.32], [2.03, -12.9, 22.32], [-2.05, -3.53, 24.55], [-4.05, -7.02, 24.56], [-4.09, -4.71, 26.11], [0.01, -4.68, 26.05], [-0.02, -2.35, 27.49], [-2.02, -5.85, 27.51], [-2.1, -3.51, 29.64], [2.0, -10.57, 7.41], [0.0, -11.72, 9.48], [4.05, -11.73, 9.45], [4.07, -9.37, 10.9], [2.01, -12.91, 10.95], [2.04, -10.54, 12.4], [6.08, -10.56, 12.4], [2.03, -8.21, 14.71], [0.0, -11.73, 14.71], [2.03, -12.9, 17.04], [4.06, -9.38, 17.04], [0.0, 0.0, 18.51], [2.03, -10.55, 18.51], [4.06, -11.73, 19.99], [0.0, -11.73, 19.99], [4.06, -9.38, 22.32], [0.0, -9.38, 22.32], [2.01, -10.56, 24.55], [0.01, -14.06, 24.56], [-0.03, -11.73, 26.11], [4.07, -11.72, 26.05], [4.04, -9.39, 27.48], [2.02, -12.89, 27.51], [2.04, -10.58, 29.67], [-4.17, -5.69, 53.07], [0.91, -3.93, 51.97], [0.91, -3.93, 49.53], [-4.17, -5.69, 48.43], [0.91, -3.93, 45.23], [-4.17, -5.69, 44.13], [-4.16, -5.69, 41.7], [0.91, -3.93, 40.59], [-4.17, -5.69, 37.4], [0.92, -3.93, 36.31], [0.96, -3.93, 33.86], [-4.16, -5.68, 32.71], [1.93, -12.72, 53.07], [-5.18, -3.93, 51.97], [-5.18, -3.93, 49.53], [1.93, -12.72, 48.43], [-5.18, -3.93, 45.23], [1.93, -12.73, 44.13], [1.93, -12.72, 41.7], [-5.18, -3.93, 40.59], [1.93, -12.73, 37.4], [-5.18, -3.93, 36.3], [-5.18, -3.94, 33.84], [1.93, -12.73, 32.69], [-1.12, -3.93, 53.07], [-2.13, -5.69, 51.97], [-2.13, -5.69, 49.53], [-1.12, -3.93, 48.43], [-2.14, -5.69, 45.23], [-1.12, -3.93, 44.13], [-1.12, -3.93, 41.7], [-2.13, -5.69, 40.59], [-1.12, -3.93, 37.4], [-2.14, -5.69, 36.32], [-2.16, -5.7, 33.89], [-1.1, -3.94, 32.81], [4.97, -10.96, 53.07], [-2.13, -2.17, 51.97], [-2.13, -2.17, 49.53], [4.97, -10.96, 48.43], [-2.14, -2.17, 45.23], [4.97, -10.97, 44.13], [4.98, -10.96, 41.7], [-2.13, -2.17, 40.59], [4.97, -10.97, 37.4], [-2.13, -2.17, 36.31], [-2.15, -2.16, 33.87], [4.97, -10.98, 32.71], [-1.12, -10.96, 53.07], [3.96, -9.21, 51.97], [3.96, -9.2, 49.53], [-1.12, -10.96, 48.43], [3.96, -9.21, 45.23], [-1.12, -10.97, 44.13], [-1.12, -10.96, 41.7], [3.96, -9.21, 40.59], [-1.12, -10.97, 37.4], [3.96, -9.21, 36.31], [3.98, -9.21, 33.87], [-1.12, -10.98, 32.71], [-1.12, -7.45, 53.07], [-2.13, -9.21, 51.97], [-2.13, -9.2, 49.53], [-1.12, -7.45, 48.43], [-2.14, -9.21, 45.23], [-1.12, -7.45, 44.13], [-1.12, -7.45, 41.7], [-2.13, -9.21, 40.59], [-1.12, -7.45, 37.4], [-2.14, -9.21, 36.31], [-2.15, -9.25, 33.85], [-1.12, -7.45, 32.78], [1.93, -9.2, 53.07], [0.91, -10.96, 51.97], [0.91, -10.96, 49.53], [1.93, -9.2, 48.43], [0.91, -10.97, 45.23], [1.93, -9.21, 44.13], [1.93, -9.21, 41.7], [0.91, -10.96, 40.59], [1.93, -9.21, 37.4], [0.91, -10.97, 36.31], [0.9, -10.99, 33.86], [1.93, -9.19, 32.78], [1.93, -5.69, 53.07], [0.91, -7.45, 51.97], [0.91, -7.45, 49.53], [1.93, -5.69, 48.43], [0.91, -7.45, 45.23], [1.93, -5.69, 44.13], [1.93, -5.69, 41.7], [0.91, -7.45, 40.59], [1.93, -5.69, 37.4], [0.91, -7.45, 36.32], [0.92, -7.42, 33.89], [1.92, -5.7, 32.7]], "relaxed_positions_A": [[-0.03, -7.05, 7.41], [-2.03, -8.2, 9.48], [2.02, -8.21, 9.45], [2.04, -5.86, 10.9], [-0.02, -9.39, 10.95], [0.01, -7.03, 12.4], [4.04, -7.04, 12.4], [0.0, -4.69, 14.71], [-2.03, -8.21, 14.71], [0.0, -9.38, 17.04], [2.03, -5.86, 17.04], [-2.03, -10.55, 18.51], [0.0, -7.04, 18.51], [2.03, -8.21, 19.99], [-2.03, -8.21, 19.99], [2.03, -5.86, 22.32], [-2.03, -5.86, 22.32], [-0.01, -7.04, 24.63], [-2.02, -10.54, 24.63], [-2.04, -8.21, 26.14], [2.05, -8.2, 26.1], [2.03, -5.86, 27.56], [0.01, -9.37, 27.6], [0.08, -7.0, 29.65], [-2.06, -3.53, 7.41], [-4.06, -4.69, 9.48], [-0.01, -4.7, 9.45], [0.01, -2.34, 10.9], [-2.05, -5.87, 10.95], [-2.02, -3.51, 12.4], [2.01, -3.52, 12.4], [4.06, -11.73, 14.71], [-4.06, -4.69, 14.71], [-2.03, -5.86, 17.04], [0.0, -2.35, 17.04], [-4.06, -7.04, 18.51], [-2.03, -3.52, 18.51], [0.0, -4.69, 19.99], [-4.06, -4.69, 19.99], [0.0, -2.35, 22.32], [2.03, -12.9, 22.32], [-2.05, -3.53, 24.63], [-4.05, -7.03, 24.63], [-4.08, -4.71, 26.14], [0.02, -4.68, 26.1], [-0.01, -2.35, 27.58], [-2.02, -5.86, 27.6], [-2.08, -3.5, 29.63], [2.0, -10.57, 7.41], [0.0, -11.72, 9.48], [4.05, -11.73, 9.45], [4.07, -9.37, 10.9], [2.01, -12.91, 10.95], [2.04, -10.54, 12.4], [6.08, -10.56, 12.4], [2.03, -8.21, 14.71], [0.0, -11.73, 14.71], [2.03, -12.9, 17.04], [4.06, -9.38, 17.04], [0.0, 0.0, 18.51], [2.03, -10.55, 18.51], [4.06, -11.73, 19.99], [0.0, -11.73, 19.99], [4.06, -9.38, 22.32], [0.0, -9.38, 22.32], [2.02, -10.56, 24.63], [0.01, -14.07, 24.63], [-0.03, -11.73, 26.14], [4.07, -11.72, 26.1], [4.05, -9.39, 27.58], [2.03, -12.89, 27.57], [2.04, -10.58, 29.65], [-4.16, -5.69, 53.11], [0.91, -3.93, 52.0], [0.91, -3.93, 49.56], [-4.17, -5.69, 48.46], [0.91, -3.94, 45.27], [-4.16, -5.69, 44.17], [-4.16, -5.69, 41.73], [0.92, -3.93, 40.63], [-4.16, -5.69, 37.44], [0.92, -3.93, 36.34], [0.94, -3.93, 33.91], [-4.16, -5.69, 32.77], [1.93, -12.72, 53.11], [-5.18, -3.93, 52.0], [-5.18, -3.93, 49.56], [1.93, -12.72, 48.46], [-5.18, -3.94, 45.27], [1.93, -12.73, 44.17], [1.93, -12.73, 41.73], [-5.18, -3.93, 40.63], [1.93, -12.73, 37.44], [-5.18, -3.93, 36.33], [-5.18, -3.94, 33.88], [1.93, -12.73, 32.78], [-1.12, -3.93, 53.11], [-2.13, -5.69, 52.0], [-2.13, -5.69, 49.56], [-1.12, -3.93, 48.46], [-2.13, -5.69, 45.27], [-1.12, -3.94, 44.17], [-1.11, -3.93, 41.73], [-2.13, -5.69, 40.63], [-1.12, -3.93, 37.44], [-2.14, -5.69, 36.35], [-2.16, -5.69, 33.93], [-1.11, -3.94, 32.84], [4.98, -10.97, 53.11], [-2.13, -2.17, 52.0], [-2.13, -2.17, 49.56], [4.97, -10.97, 48.46], [-2.13, -2.18, 45.27], [4.97, -10.97, 44.17], [4.98, -10.97, 41.73], [-2.13, -2.17, 40.63], [4.97, -10.97, 37.44], [-2.13, -2.17, 36.34], [-2.14, -2.15, 33.92], [4.97, -10.97, 32.77], [-1.12, -10.97, 53.11], [3.96, -9.21, 52.0], [3.96, -9.21, 49.56], [-1.12, -10.97, 48.46], [3.96, -9.21, 45.27], [-1.12, -10.97, 44.17], [-1.11, -10.97, 41.73], [3.96, -9.21, 40.63], [-1.12, -10.97, 37.44], [3.96, -9.21, 36.33], [3.98, -9.21, 33.9], [-1.11, -10.98, 32.77], [-1.12, -7.45, 53.11], [-2.13, -9.21, 52.0], [-2.13, -9.21, 49.56], [-1.12, -7.45, 48.46], [-2.13, -9.21, 45.27], [-1.12, -7.45, 44.17], [-1.11, -7.45, 41.73], [-2.13, -9.21, 40.63], [-1.12, -7.45, 37.44], [-2.13, -9.21, 36.34], [-2.14, -9.24, 33.9], [-1.13, -7.46, 32.83], [1.93, -9.21, 53.11], [0.91, -10.97, 52.0], [0.91, -10.97, 49.56], [1.93, -9.21, 48.46], [0.91, -10.97, 45.27], [1.93, -9.21, 44.17], [1.93, -9.21, 41.73], [0.92, -10.97, 40.63], [1.93, -9.21, 37.44], [0.91, -10.97, 36.34], [0.9, -10.97, 33.91], [1.92, -9.2, 32.82], [1.93, -5.69, 53.11], [0.91, -7.45, 52.0], [0.91, -7.45, 49.56], [1.93, -5.69, 48.46], [0.91, -7.45, 45.27], [1.93, -5.69, 44.17], [1.93, -5.69, 41.73], [0.92, -7.45, 40.63], [1.93, -5.69, 37.44], [0.91, -7.45, 36.35], [0.91, -7.43, 33.93], [1.93, -5.7, 32.78]], "largest_force_eV_per_A": 0.04}, "notes_on_the_results": {"warnings": ["RbTbS₂'s bare levels, and so the dipole, are those of its partly filled plane, and may be far from a real surface's. So may the line-up, where the crystals hardly bond.", "In r²SCAN's narrower gaps the two crystals' bands overlap, so charge that passes between them may make the offsets too small."]}, "run_times": ["structure search with the learned potential PET-MAD and D3 (168 atoms): 169 s on 16 vCPUs (AMD EPYC).", "r²SCAN+rVV10 potentials and edges of a bulk crystal in our DFT code, 2 runs (4 to 8 atoms): 5 s each on 16 vCPUs (AMD EPYC).", "HSE06 band edges of a bulk crystal in our DFT code (4 atoms): 20 s on 16 vCPUs (AMD EPYC).", "HSE06 band edges of a bulk crystal in our DFT code (8 atoms): 5 s on 16 vCPUs (AMD EPYC).", "r²SCAN+rVV10 relaxation of a slab in our DFT code, 3 runs (72 to 168 atoms): 31 to 984 s each on 16 vCPUs (AMD EPYC, Intel Xeon).", "r²SCAN+rVV10 single point of a slab in our DFT code, 3 runs (72 to 168 atoms): 24 to 408 s each on 16 vCPUs (AMD EPYC, Intel Xeon)."]}